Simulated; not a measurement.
{"property": "binding of a point defect to a dislocation", "host": "Ir", "host_structure": "fcc", "dislocation": "1/2⟨110⟩ 60° dislocation", "burgers_vector": "1/2⟨110⟩, 2.71 Å long", "line": "⟨110⟩", "glide_plane": "{111}", "defect": "Ga in place of Ir", "series": ["Substitutes for Ir, and its vacancy, at the 1/2⟨110⟩ 60° dislocation in Ir, by defect", "Ga in place of Ir at the dislocations of Ir, by dislocation", "Substitutional Ga at the 1/2⟨110⟩ 60° dislocation in fcc elements, by host"], "definition": "The defect's energy in the perfect crystal less that at its best place found at the core, each over the same cell without it, so that a positive value means attraction. The defect is defined by the atoms added and removed, and may take any shape.", "cell": "A periodic cell of 630 atoms, 8.1 Å long along the line, has two straight dislocations of opposite sign. Each lies 24 Å from the nearest other, and the cell was strained to cancel its mean normal stresses across the line, which leaves shear stresses of up to 2.5 GPa. Like dislocations repeat every 41 Å on a glide plane, which makes a split or spread core narrower than a lone one. One dislocation takes the defect.", "method": "Plane-wave PAW DFT in our DFT code, at 0 K, with no vibrations or spin–orbit coupling. Every run has a cutoff of 330 eV (the middle of its fade, and below the program's default for many elements), with our DFT code's larger frozen core for Ir, and Gaussian smearing of 0.25 eV. PBEsol relaxed the structures, at its own lattice. The values in r²SCAN and RPBE are single points on those, scaled to each one's own volume. Each supercell's energy follows our DFT code's search for lower electronic states, magnetic ones included. The reference is a perfect supercell of 243 atoms with the same length along the line. Forces are under 0.02 eV/Å, with the atoms over 11 Å across the line from the defect held, on a 1×1×2 k-mesh that is shifted by a quarter step. Half-shifted meshes of 2×3×8 and 3×3×8 in the two cells, run from the same moments with no new search, change PBEsol's binding by +0.02 eV, which is added to each method's value. They also decide between places within 0.08 eV.", "search": "At the core the learned potential PET-MAD made 42 relaxations, from unlike sites and from random leaps. DFT relaxed 5 structures: the lowest of those and some sites picked for their strain or bonding. The perfect crystal was searched likewise, with 1 in DFT.", "known_errors": "This kind of calculation narrowly missed its check against measurements. r²SCAN gave 9 of 13 bindings within a factor of 1.5 (median error 18%), while H in Al, N in Fe, O in Ta and Ag in Al were 36 to 70% too weak. Differences between like cases had 13 of 16 signs right, but a median error of 53%, where 50% was allowed. That covers only the hosts Al, Fe, Ni, Cu, Ag, Ta and W. In a test with embedded-atom potentials, this cell bound a vacancy 15% more strongly in Al and 26% more strongly in Cu than a cell over twice as wide. In 5 DFT repeats, a line at least half as long again changed the binding by 0.015 eV (3%) on average. In 11 random cases, a search twice as wide and from another seed changed none by over 0.03 eV (3%). On nine bindings in Al, Cu, Mo and W, eight of them in smaller cells, r²SCAN in VASP differed by 0.012 eV (2%) on average, and by at most 0.035 eV (9%). On 27 in Al, Nb and Ta it differed by 0.029 eV (4%) on average, and most for Fe, whose moments differed too: by 0.12 eV (14%) in Ta, and by 0.23 eV in Nb, where our DFT code found no binding. In 58 tests of r²SCAN, PBEsol and RPBE on small cells, these settings gave forces within 0.5% of those at 600 eV with the default cores.", "binding_energy_eV": {"PBEsol": 0.59, "r²SCAN": 0.57, "RPBE": 0.57}, "agreement": "All find attraction. They span 0.02 eV, or 3% of their mean size.", "by_place": {"about": "PBEsol's binding at each unlike place that it relaxed, on the relaxations' mesh, plus the finer meshes' change of the best place's binding. So the other rows can be 0.1 eV off.", "columns": ["x from the core's middle (Å)", "y", "the clean site's volume (% over the crystal's)", "nearest atoms", "binding (eV)"], "rows": [[-3.3, 1.3, 8.2, "12 Ir at 2.60–3.08 Å", 0.59], [5.5, -0.8, -0.7, "11 Ir at 2.50–2.79 Å", 0.49], [-3.5, -0.9, -2.1, "11 Ir at 2.54–2.82 Å", 0.47], [-2.7, -3.2, -3.2, "12 Ir at 2.59–2.79 Å", 0.14], [0.2, -12.1, -0.2, "12 Ir at 2.70–2.73 Å", 0.06, "between the dislocations"]]}, "structures_in_PBEsol": {"about": "Of the main states. Atoms are given in Å from the guest, with z along the line, and at the core y normal to {111}. The crystal's nearest neighbours are 2.71 Å apart. A Löwdin charge depends on its basis, and suits only a comparison of the two places.", "clean_core": {"atoms_unlike_the_crystal's_by_common_neighbour_analysis_in_2.71_ang_of_line": {"hcp": 7, "other": 3}}, "at_the_core": {"ang_from_the_core's_middle": 3.6, "side": "away from the extra half-plane (stretched)", "clean_site's_Voronoi_volume_percent_over_the_crystal's": 8.2, "nearest_atoms": "12 Ir at 2.60–3.08 Å", "ang_off_its_site": 0.04, "host_atoms_that_moved_over_0.3_bonds": 0, "Lowdin_charge_e": -0.75, "moment_added_to_the_cell_muB": 0.0, "atoms": ["Ga 0.00 0.00 0.00", "Ir -0.17 -2.28 1.23", "Ir -0.90 2.13 -1.24", "Ir 1.62 2.13 0.14", "Ir 0.03 -0.03 -2.68", "Ir 0.01 -0.01 2.69", "Ir -0.18 -2.33 -1.46", "Ir -0.93 2.16 1.47", "Ir 2.58 -0.03 -1.35", "Ir 2.59 -0.02 1.39", "Ir -2.72 0.04 1.36", "Ir -2.73 0.03 -1.36", "Ir 2.06 -2.28 -0.13", "Ir -2.39 -2.23 -0.08", "Ir 1.59 2.12 -2.56", "Ir 1.59 2.12 2.84", "Ir 2.05 -2.29 2.58", "Ir -3.34 2.27 0.07"]}, "in_the_perfect_crystal": {"nearest_atoms": "12 Ir at 2.70–2.72 Å", "ang_off_its_site": 0.0, "host_atoms_that_moved_over_0.3_bonds": 0, "Lowdin_charge_e": -0.76, "moment_added_to_the_cell_muB": 0.0, "atoms": ["Ga 0.00 0.00 0.00", "Ir 0.00 0.00 -2.70", "Ir 0.00 0.00 2.70", "Ir -0.79 2.22 1.36", "Ir 0.79 -2.22 -1.36", "Ir -0.78 2.22 -1.36", "Ir -2.35 0.00 -1.36", "Ir 0.78 -2.22 1.35", "Ir 2.35 0.00 1.36", "Ir 1.57 2.22 0.00", "Ir -1.57 -2.22 0.00", "Ir -2.36 0.00 1.35", "Ir 2.36 0.00 -1.35", "Ir 1.56 2.20 2.70", "Ir -1.56 -2.20 -2.70", "Ir 1.56 2.20 -2.70", "Ir -1.56 -2.20 2.70", "Ir -3.12 2.21 0.00", "Ir 3.12 -2.21 0.00"]}}, "run_times": ["PBEsol relaxation of the host alone in the dipole's cell, with a search for lower electronic states, in our DFT code (630 atoms): 256 s on one H200.", "a search of a defect's sites and shapes, with the learned potential PET-MAD, 2 runs (243 to 630 atoms): 116 to 250 s each on 16 vCPUs (AMD EPYC, Intel Xeon).", "PBEsol relaxation of the defect in the dipole's cell, with a search for lower electronic states, in our DFT code, 4 runs (630 atoms): 198 to 223 s each on one H100.", "PBEsol relaxation of the defect in the dipole's cell, with a search for lower electronic states, in our DFT code (630 atoms): 220 s on one H200.", "PBEsol single point of the host alone in the dipole's cell, on a finer mesh, in our DFT code (630 atoms): 369 s on one H200.", "PBEsol single point of the defect in the dipole's cell, on a finer mesh, in our DFT code (630 atoms): 311 s on one H200.", "r²SCAN single point of the defect in the dipole's cell, with a search for lower electronic states, in our DFT code (630 atoms): 313 s on one H200.", "r²SCAN single point of the host alone in the dipole's cell, with a search for lower electronic states, in our DFT code (630 atoms): 294 s on one H200.", "RPBE single point of the defect in the dipole's cell, with a search for lower electronic states, in our DFT code (630 atoms): 197 s on one H200.", "RPBE single point of the host alone in the dipole's cell, with a search for lower electronic states, in our DFT code (630 atoms): 198 s on one H200.", "PBEsol relaxation of the host alone in the perfect supercell, with a search for lower electronic states, in our DFT code (243 atoms): 751 s on 16 vCPUs (AMD EPYC).", "PBEsol relaxation of the defect in the perfect supercell, with a search for lower electronic states, in our DFT code (243 atoms): 702 s on 16 vCPUs (AMD EPYC).", "PBEsol single point of the host alone in the perfect supercell, on a finer mesh, in our DFT code (243 atoms): 41 s on one H200.", "PBEsol single point of the defect in the perfect supercell, on a finer mesh, in our DFT code (243 atoms): 36 s on one H100.", "r²SCAN single point of the defect in the perfect supercell, with a search for lower electronic states, in our DFT code (243 atoms): 1,190 s on 16 vCPUs (AMD EPYC).", "r²SCAN single point of the host alone in the perfect supercell, with a search for lower electronic states, in our DFT code (243 atoms): 1,219 s on 16 vCPUs (AMD EPYC).", "RPBE single point of the defect in the perfect supercell, with a search for lower electronic states, in our DFT code (243 atoms): 891 s on 16 vCPUs (AMD EPYC).", "RPBE single point of the host alone in the perfect supercell, with a search for lower electronic states, in our DFT code (243 atoms): 890 s on 16 vCPUs (AMD EPYC)."]}